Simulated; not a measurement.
{"series": "The size of Sb on a site of Al in crystals with a gap, at the charge +2", "what_changes": "the host", "about": "These values are gathered from the members' own records, and the series may have further members that aren't given here. A pair of members is compared in the methods that have both. The methods disagree on it if two put it in opposite orders, each by more than any stated margin, and it's otherwise too close to tell if one is within that margin. Signs are counted likewise. A percentage is null where the mean size is within the margin. Agreement between methods doesn't show that they're right.", "quantities": [{"quantity": "the relaxation volume with the Fermi level tied to the conduction band's edge, in Å³", "methods_and_checks": ["Plane-wave PAW DFT, from supercells' stresses, with each method on its own lattice. Against measurements, and as a share of their mean size, HSE06 missed the volumes of 12 dopants in Si, Ge, GaAs and diamond by 20% on average, the pressure shifts of 16 levels in Si, Ge, GaAs and InP by 19%, and the traceless dipoles of 6 defects in Si and diamond by 26%, with every clear sign right. Most of those levels' shifts are largely the band's own. No other host was checked, and so no oxide or nitride."], "members": [{"member": "rhombohedral LaAlO3", "HSE06": 8.9, "DD-r²SCAN": 8.6, "r²SCAN": 10.0}, {"member": "α-Al2O3", "HSE06": 25.8, "DD-r²SCAN": 25.1, "r²SCAN": 25.7}], "agreement": {"margin": 0.7, "all methods": {"on_each_member's_sign": {"agree": 2, "disagree": 0}, "on_each_pair's_order": {"agree": 1, "disagree": 0}}, "DD-r²SCAN against HSE06": {"on_each_member's_sign": {"agree": 2, "disagree": 0}, "on_each_pair's_order": {"agree": 1, "disagree": 0}, "mean_difference": -0.5, "mean_absolute_difference_as_percent_of_the_mean_size": 2.9, "mean_absolute_difference_in_changes_between_members_as_percent_of_their_mean_size": 2.4}, "r²SCAN against HSE06": {"on_each_member's_sign": {"agree": 2, "disagree": 0}, "on_each_pair's_order": {"agree": 1, "disagree": 0}, "mean_difference": 0.5, "mean_absolute_difference_as_percent_of_the_mean_size": 3.5, "mean_absolute_difference_in_changes_between_members_as_percent_of_their_mean_size": 7.1}}}]}